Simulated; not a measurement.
{"material": "Cmc2₁ Ge₂ON₂(110) on Ibam SiSe₂(100)", "family": "junctions of semiconductors and insulators", "design": {"substrate": "SiSe2", "film": "Ge2ON2", "fit": 1}, "method": "One abrupt interface between two stoichiometric slabs in vacuum, at 0 K, with the film strained to the substrate. Indices are on the axes of each space group's standard setting. Each crystal was relaxed beforehand in r²SCAN+rVV10 in VASP. The learned potential PET-MAD ranked its faces and endings, and with D3 chose the arrangement, and but for magnetic metals and some other magnets set the film's thinning and inner displacements and each slab's far face, which DFT holds as they are. r²SCAN+rVV10 in our DFT code (PAW, 480 eV, dipole correction) relaxed up to 6 Å on each side of the interface, and the same atoms of each slab alone, for up to three pairs of endings. The values are those of the pair with the highest work of separation less the cost of its two cuts, which is the potential's less what the bare slabs gain in DFT. Band edges are those of the unstrained bulk crystals in HSE06, plus any spin–orbit shift from r²SCAN in VASP, lined up by the atoms' potentials in each slab's middle, and followed to the interface along any field there.", "check_against_measurements": {"summary": "The valence offsets were compared with published measurements on 103 pairs, whatever face was measured, and the conduction offsets on 40, many of them derived from measured gaps. They were 0.91 and 0.93 eV off (root mean square). Half of the valence offsets were within 0.38 eV, but 19 missed by over 1 eV, and the worst by 3.9 eV. Sorted afterwards, those with a face that is said to be made neutral by a partly filled plane, or with a warning of a field, did no better than predicting no change, and those with a gap of over 6 eV were about 1.2 eV off. The work and the dipole are unchecked. About a fifth of the library was added after this comparison: most of its magnets, ordered alloys and semimetals, every crystal of over 24 atoms, and those with Pr, Nd or a noble gas.", "properties": {"valence offset": {"bar": "missed, with a mean error in a change of 0.92 eV, against a bar of 0.35 and 1.76 for predicting no change", "least_change_taken_as_resolved": "0.95 eV"}, "conduction offset": {"bar": "missed, with a mean error in a change of 0.70 eV, against a bar of 0.35 and 1.42 for predicting no change", "least_change_taken_as_resolved": "0.95 eV"}}}, "known_limit": "Our DFT code often warns that a k-mesh, which is shifted off Γ, lacks the crystal's symmetry. For 107 bulk crystals with that warning, the HSE06 gaps were within 0.1 eV of VASP's. Its effect on the slabs is untested.", "warnings": ["Nothing tests how far the two crystals would react in time, or whether this interface could be grown. Other faces, endings or oxygen contents can give very different values."], "substrate": {"formula": "SiSe2", "space_group": "Ibam", "lattice_lengths_A": [6.008, 9.642, 5.851], "face": "(100)", "cells_in_the_ending": 1, "outer_planes_before_relaxing": "Se₂, Si₂ at 1.3 Å, Se₂ at 2.6 Å", "on_the_relaxed_bare_face": "each element's outermost atom lies at a depth of 0.0 Å for Se and 1.3 Å for Si", "hse06_gap_eV": 2.66, "r2scan_rvv10_gap_without_spin_orbit_coupling_eV": 2.04, "spin_orbit_coupling_included": true, "bare_ionisation_energy_eV": 6.21, "bare_electron_affinity_eV": 3.55}, "film": {"formula": "Ge2ON2", "space_group": "Cmc2_1", "lattice_lengths_A": [9.301, 5.747, 5.109], "face": "(110)", "cells_in_the_ending": 1, "outer_planes_before_relaxing": "GeN, O at 0.4 Å, GeN at 1.4 Å, GeN at 1.9 Å", "on_the_relaxed_bare_face": "each element's outermost atom lies at a depth of 0.0 Å for N, 0.5 Å for Ge and 0.5 Å for O", "note": "The lattice lengths are the unstrained crystal's, and the bare levels the strained film's.", "hse06_gap_eV": 4.46, "r2scan_rvv10_gap_without_spin_orbit_coupling_eV": 3.38, "spin_orbit_coupling_included": true, "bare_ionisation_energy_eV": 8.02, "bare_electron_affinity_eV": 3.56}, "fit": "4 cells of Ge₂ON₂(110) on 2 of SiSe₂(100), with [1-14] along [01-1], in 112.8 Å² and 232 atoms; the film is strained by +3.9% and −2.8% in the plane and −0.6% along its normal", "values": {"valence_offset_eV": -0.72, "conduction_offset_eV": 1.08, "work_of_separation_J_per_m2": 0.24, "shortest_distance_across_A": 2.61, "interface_dipole_eV": 1.09, "alignment": "straddling (type I), with the lower conduction edge in SiSe₂ and the higher valence edge in SiSe₂"}, "standard_errors": {}, "definitions": {"valence_offset_eV": "The film's valence edge less the substrate's.", "conduction_offset_eV": "The film's conduction edge less the substrate's.", "work_of_separation_J_per_m2": "The energy to part the interface into two relaxed slabs, with the film still strained.", "shortest_distance_across_A": "The shortest distance between an atom of the substrate and one of the film.", "interface_dipole_eV": "How far joining raises the film's levels against the substrate's, from where a common vacuum level puts them."}, "search": ["the learned potential PET-MAD, with D3's dispersion, relaxed 32 placings, and has a work of separation of 0.23 J/m² for this one", "SiSe₂ ends, before relaxing and in one cell of its face, in Se₂, Si₂ at 1.3 Å, Se₂ at 2.6 Å", "Ge₂ON₂ ends, before relaxing and in one cell of its face, in GeN, O at 0.4 Å, GeN at 1.4 Å, GeN at 1.9 Å"], "other_endings": [], "bonding": "shortest distance across 2.61 Å (Ge–Se, the film's atom first); contacts within 1.17 times their covalent radii and 0.7 Å of both atoms' shortest: Ge–Se 0.9 per nm² at 2.61 Å", "structure": {"cell_A": [[5.851, 9.642, 0.0], [-5.851, 9.642, 0.0], [0.0, 0.0, 51.2]], "symbols": "Se Se Si Si Se Se Se Se Si Si Se Se Se Se Si Si Se Se Se Se Si Si Se Se Se Se Si Si Se Se Se Se Si Si Se Se Se Se Si Si Se Se Se Se Si Si Se Se Se Se Si Si Se Se Se Se Si Si Se Se Se Se Si Si Se Se Se Se Si Si Se Se N Ge O N Ge Ge N O Ge N N Ge O N Ge Ge N O Ge N N Ge O N Ge Ge N O Ge N N Ge O N Ge Ge N O Ge N N Ge O N Ge Ge N O Ge N N Ge O N Ge Ge N O Ge N N Ge O N Ge Ge N O Ge N N Ge O N Ge Ge N O Ge N N Ge O N Ge Ge N O Ge N N Ge O N Ge Ge N O Ge N N Ge O N Ge Ge N O Ge N N Ge O N Ge Ge N O Ge N N Ge O N Ge Ge N O Ge N N Ge O N Ge Ge N O Ge N N Ge O N Ge Ge N O Ge N N Ge O N Ge Ge N O Ge N", "substrate_atoms": 72, "positions_from_the_learned_potential_A": [[0.01, 13.26, 6.74], [2.93, 6.03, 6.75], [-1.45, 14.46, 8.01], [1.47, 4.81, 8.01], [0.01, 15.67, 9.27], [-2.91, 13.22, 9.26], [2.92, 8.45, 9.8], [-0.0, 10.83, 9.81], [-4.39, 9.64, 11.09], [-1.46, 9.64, 11.09], [-2.93, 10.84, 12.37], [0.0, 8.45, 12.37], [-0.0, 3.62, 12.81], [2.93, 6.02, 12.81], [-1.46, 14.46, 14.09], [1.46, 4.82, 14.09], [0.0, 6.02, 15.37], [-2.93, 13.27, 15.37], [2.93, 8.45, 15.81], [-0.0, 1.2, 15.81], [-4.39, 9.64, 17.09], [-1.46, 9.64, 17.09], [-2.93, 10.84, 18.37], [0.0, 8.45, 18.37], [-0.0, 3.62, 18.81], [2.93, 6.02, 18.81], [-1.47, 14.45, 20.09], [1.47, 4.81, 20.09], [-0.0, 6.01, 21.35], [-2.93, 13.27, 21.38], [3.13, 8.56, 21.89], [0.19, 1.4, 22.28], [-4.45, 9.66, 23.68], [-1.54, 9.23, 23.47], [-2.74, 10.58, 24.86], [0.26, 7.96, 24.37], [0.01, 3.61, 6.74], [-2.92, 6.03, 6.75], [-1.45, 4.81, 8.01], [1.47, 14.45, 8.01], [0.01, 6.03, 9.27], [2.94, 13.22, 9.26], [-2.93, 8.45, 9.8], [-0.0, 1.19, 9.81], [1.46, 9.64, 11.09], [4.39, 9.64, 11.09], [2.93, 10.84, 12.37], [0.0, 18.09, 12.37], [0.0, 13.27, 12.81], [-2.93, 6.02, 12.81], [-1.46, 4.82, 14.09], [1.46, 14.46, 14.09], [-0.0, 15.66, 15.37], [2.93, 13.27, 15.37], [-2.93, 8.45, 15.81], [-0.0, 10.84, 15.81], [1.46, 9.64, 17.09], [4.39, 9.64, 17.09], [2.93, 10.84, 18.37], [0.0, 18.09, 18.37], [-0.0, 13.27, 18.81], [-2.93, 6.02, 18.81], [-1.46, 4.82, 20.08], [1.46, 14.47, 20.09], [-0.01, 15.64, 21.38], [2.94, 13.29, 21.37], [-3.26, 7.99, 22.62], [-0.32, 10.24, 21.82], [1.43, 9.52, 23.06], [4.26, 9.99, 23.26], [2.54, 11.15, 24.19], [-0.42, 18.52, 24.91], [-0.43, 18.51, 44.46], [4.18, 7.78, 44.02], [-1.45, 15.7, 43.99], [2.73, 8.42, 43.21], [5.64, 9.8, 42.95], [-0.35, 14.99, 42.74], [4.21, 10.89, 42.46], [0.13, 18.34, 41.57], [-4.52, 7.45, 41.24], [-1.31, 15.21, 41.21], [0.87, 16.45, 39.6], [-0.51, 15.28, 39.56], [2.97, 8.84, 39.17], [-1.74, 15.93, 38.36], [1.18, 17.33, 38.04], [3.92, 8.06, 37.91], [-0.28, 18.38, 37.6], [1.47, 16.14, 36.78], [-0.24, 0.46, 36.38], [2.95, 8.23, 36.36], [5.1, 9.47, 34.74], [3.72, 8.3, 34.7], [-1.57, 16.32, 34.31], [2.49, 8.96, 33.5], [5.41, 10.36, 33.18], [-0.63, 15.54, 33.05], [1.03, 16.22, 32.74], [-0.14, 18.8, 31.92], [-4.79, 7.95, 31.52], [-1.59, 15.71, 31.5], [0.61, 16.91, 29.9], [-0.8, 15.77, 29.85], [2.65, 9.33, 29.53], [3.84, 6.82, 28.64], [-4.98, 8.25, 28.4], [3.58, 8.6, 28.2], [5.27, 9.31, 28.08], [1.14, 16.67, 27.09], [-0.39, 1.06, 26.93], [2.76, 8.84, 26.62], [2.5, 13.69, 44.46], [1.25, 12.6, 44.02], [1.48, 10.88, 43.99], [-0.2, 13.24, 43.21], [2.71, 14.63, 42.95], [2.57, 10.17, 42.74], [1.28, 15.71, 42.46], [3.06, 13.52, 41.57], [-1.59, 2.63, 41.24], [1.61, 10.39, 41.21], [3.8, 11.63, 39.6], [2.41, 10.46, 39.56], [0.04, 13.66, 39.17], [1.18, 11.11, 38.36], [4.1, 12.51, 38.04], [0.99, 12.88, 37.91], [2.64, 13.56, 37.6], [4.4, 11.32, 36.78], [-3.17, 5.28, 36.38], [0.02, 13.05, 36.36], [2.18, 14.29, 34.74], [0.8, 13.12, 34.7], [1.35, 11.5, 34.31], [-0.43, 13.78, 33.5], [2.49, 15.18, 33.18], [2.3, 10.72, 33.05], [3.95, 11.4, 32.74], [2.78, 13.98, 31.92], [-1.86, 3.13, 31.52], [1.33, 10.92, 31.51], [3.53, 12.14, 29.86], [2.13, 10.97, 29.86], [-0.25, 14.16, 29.44], [0.93, 11.64, 28.65], [-2.0, 3.38, 28.3], [0.71, 13.39, 28.12], [2.39, 14.06, 27.86], [4.07, 11.79, 27.02], [-3.28, 6.03, 27.09], [-0.22, 13.62, 26.59], [-1.89, 11.28, 44.46], [-3.14, 10.19, 44.02], [-2.91, 8.47, 43.99], [-4.59, 10.83, 43.21], [-1.67, 12.21, 42.95], [-1.82, 7.76, 42.74], [-3.11, 13.3, 42.46], [-1.33, 11.11, 41.57], [-0.13, 9.86, 41.24], [-2.78, 7.98, 41.21], [-0.59, 9.22, 39.6], [-1.98, 8.05, 39.56], [-4.34, 11.25, 39.17], [-3.2, 8.7, 38.36], [-0.29, 10.1, 38.04], [-3.4, 10.47, 37.91], [-1.74, 11.14, 37.6], [0.01, 8.91, 36.78], [-1.71, 12.52, 36.38], [-4.36, 10.64, 36.36], [-2.21, 11.88, 34.74], [-3.59, 10.71, 34.7], [-3.04, 9.09, 34.31], [1.03, 1.73, 33.5], [-1.9, 12.77, 33.18], [-2.09, 8.31, 33.05], [-0.43, 8.99, 32.74], [-1.61, 11.57, 31.92], [-0.4, 10.36, 31.52], [-3.05, 8.48, 31.5], [-0.86, 9.71, 29.89], [-2.25, 8.55, 29.85], [1.26, 2.13, 29.61], [-3.48, 9.24, 28.67], [-0.56, 10.65, 28.37], [-3.73, 11.03, 28.24], [-2.03, 11.69, 27.99], [-0.31, 9.47, 27.08], [-1.82, 13.23, 27.11], [-4.64, 11.34, 26.73], [1.04, 6.46, 44.46], [-0.21, 5.37, 44.02], [0.02, 3.65, 43.99], [-1.66, 6.01, 43.21], [1.25, 7.39, 42.95], [1.11, 2.94, 42.74], [-0.18, 8.48, 42.46], [1.6, 6.29, 41.57], [2.79, 5.04, 41.24], [0.15, 3.16, 41.21], [2.33, 4.39, 39.6], [0.95, 3.23, 39.56], [-1.42, 6.43, 39.17], [-0.28, 3.88, 38.36], [2.64, 5.28, 38.04], [-0.47, 5.65, 37.91], [1.18, 6.32, 37.6], [-2.92, 13.73, 36.78], [1.22, 7.7, 36.38], [-1.44, 5.82, 36.36], [0.72, 7.06, 34.74], [-0.67, 5.89, 34.7], [-0.11, 4.27, 34.31], [-1.89, 6.55, 33.5], [1.02, 7.95, 33.18], [0.84, 3.49, 33.05], [2.49, 4.17, 32.74], [1.32, 6.75, 31.92], [2.53, 5.54, 31.52], [-0.14, 3.7, 31.51], [2.03, 4.94, 29.87], [0.65, 3.76, 29.86], [-1.7, 6.92, 29.44], [-0.54, 4.4, 28.61], [2.34, 5.86, 28.33], [-0.74, 6.18, 28.1], [0.91, 6.88, 27.81], [2.62, 4.61, 27.07], [1.08, 8.4, 26.8], [-1.7, 6.47, 26.58]], "relaxed_positions_A": [[0.01, 13.26, 6.74], [2.93, 6.03, 6.75], [-1.45, 14.46, 8.01], [1.47, 4.81, 8.01], [0.01, 15.67, 9.27], [-2.91, 13.22, 9.26], [2.92, 8.45, 9.8], [-0.0, 10.83, 9.81], [-4.39, 9.64, 11.09], [-1.46, 9.64, 11.09], [-2.93, 10.84, 12.37], [0.0, 8.45, 12.37], [0.0, 3.62, 12.81], [2.93, 6.02, 12.81], [-1.46, 14.46, 14.09], [1.46, 4.82, 14.09], [0.0, 6.02, 15.37], [-2.93, 13.27, 15.37], [2.93, 8.45, 15.81], [0.0, 1.2, 15.81], [-4.39, 9.64, 17.09], [-1.46, 9.64, 17.09], [-2.93, 10.84, 18.37], [0.0, 8.45, 18.37], [0.0, 3.62, 18.81], [2.93, 6.02, 18.81], [-1.47, 14.45, 20.1], [1.47, 4.81, 20.09], [-0.0, 6.01, 21.36], [-2.93, 13.27, 21.39], [3.12, 8.54, 21.88], [0.18, 1.37, 22.27], [-4.45, 9.63, 23.68], [-1.55, 9.22, 23.48], [-2.75, 10.53, 24.89], [0.26, 7.97, 24.37], [0.01, 3.61, 6.74], [-2.92, 6.03, 6.75], [-1.45, 4.81, 8.01], [1.47, 14.45, 8.01], [0.01, 6.03, 9.27], [2.94, 13.22, 9.26], [-2.93, 8.45, 9.8], [-0.0, 1.19, 9.81], [1.46, 9.64, 11.09], [4.39, 9.64, 11.09], [2.93, 10.84, 12.37], [0.0, 18.09, 12.37], [0.0, 13.27, 12.81], [-2.93, 6.02, 12.81], [-1.46, 4.82, 14.09], [1.46, 14.46, 14.09], [0.0, 15.66, 15.37], [2.93, 13.27, 15.37], [-2.93, 8.45, 15.81], [0.0, 10.84, 15.81], [1.46, 9.64, 17.09], [4.39, 9.64, 17.09], [2.93, 10.84, 18.37], [0.0, 18.09, 18.37], [0.0, 13.27, 18.81], [-2.93, 6.02, 18.81], [-1.46, 4.82, 20.08], [1.46, 14.46, 20.1], [-0.01, 15.63, 21.39], [2.94, 13.28, 21.37], [-3.25, 7.99, 22.59], [-0.32, 10.27, 21.84], [1.44, 9.52, 23.07], [4.26, 9.96, 23.27], [2.55, 11.14, 24.19], [-0.42, 18.48, 24.9], [-0.42, 18.51, 44.47], [4.18, 7.77, 44.03], [-1.44, 15.69, 43.99], [2.73, 8.41, 43.21], [5.64, 9.8, 42.95], [-0.35, 14.99, 42.75], [4.21, 10.88, 42.46], [0.14, 18.33, 41.58], [-4.52, 7.45, 41.24], [-1.31, 15.2, 41.21], [0.87, 16.44, 39.6], [-0.51, 15.28, 39.57], [2.97, 8.83, 39.17], [-1.74, 15.93, 38.36], [1.18, 17.33, 38.04], [3.92, 8.05, 37.91], [-0.28, 18.37, 37.6], [1.47, 16.13, 36.78], [-0.24, 0.46, 36.38], [2.95, 8.22, 36.36], [5.11, 9.46, 34.74], [3.72, 8.3, 34.71], [-1.57, 16.32, 34.31], [2.5, 8.95, 33.5], [5.41, 10.35, 33.19], [-0.62, 15.53, 33.05], [1.03, 16.21, 32.74], [-0.14, 18.8, 31.92], [-4.78, 7.94, 31.53], [-1.58, 15.7, 31.5], [0.61, 16.92, 29.89], [-0.8, 15.78, 29.85], [2.65, 9.33, 29.52], [3.84, 6.82, 28.64], [-4.97, 8.26, 28.4], [3.59, 8.6, 28.19], [5.27, 9.31, 28.07], [1.13, 16.67, 27.1], [-0.39, 1.1, 26.98], [2.76, 8.86, 26.61], [2.5, 13.68, 44.47], [1.25, 12.59, 44.03], [1.48, 10.87, 43.99], [-0.19, 13.24, 43.21], [2.72, 14.62, 42.95], [2.58, 10.17, 42.75], [1.29, 15.7, 42.46], [3.06, 13.51, 41.58], [-1.59, 2.63, 41.24], [1.62, 10.38, 41.21], [3.8, 11.62, 39.6], [2.42, 10.45, 39.57], [0.05, 13.65, 39.17], [1.19, 11.11, 38.36], [4.1, 12.51, 38.04], [0.99, 12.87, 37.91], [2.65, 13.55, 37.6], [4.4, 11.31, 36.78], [-3.17, 5.28, 36.38], [0.03, 13.05, 36.36], [2.18, 14.28, 34.74], [0.8, 13.12, 34.71], [1.36, 11.49, 34.31], [-0.43, 13.77, 33.5], [2.49, 15.17, 33.19], [2.3, 10.71, 33.05], [3.96, 11.39, 32.74], [2.78, 13.98, 31.92], [-1.86, 3.12, 31.53], [1.34, 10.91, 31.5], [3.53, 12.14, 29.86], [2.13, 10.97, 29.86], [-0.25, 14.15, 29.44], [0.93, 11.64, 28.63], [-2.01, 3.39, 28.31], [0.71, 13.4, 28.11], [2.38, 14.08, 27.86], [4.05, 11.79, 27.03], [-3.28, 6.05, 27.09], [-0.22, 13.66, 26.58], [-1.88, 11.27, 44.47], [-3.13, 10.18, 44.03], [-2.9, 8.46, 43.99], [-4.58, 10.82, 43.21], [-1.67, 12.21, 42.95], [-1.81, 7.76, 42.75], [-3.1, 13.29, 42.46], [-1.33, 11.1, 41.58], [-0.13, 9.86, 41.24], [-2.77, 7.97, 41.21], [-0.59, 9.21, 39.6], [-1.97, 8.04, 39.57], [-4.34, 11.24, 39.17], [-3.2, 8.7, 38.36], [-0.28, 10.1, 38.04], [-3.39, 10.46, 37.91], [-1.74, 11.14, 37.6], [0.01, 8.9, 36.78], [-1.7, 12.51, 36.38], [-4.36, 10.64, 36.36], [-2.21, 11.87, 34.74], [-3.59, 10.71, 34.71], [-3.03, 9.08, 34.31], [1.03, 1.72, 33.5], [-1.9, 12.76, 33.19], [-2.08, 8.3, 33.05], [-0.43, 8.98, 32.74], [-1.6, 11.57, 31.92], [-0.39, 10.35, 31.53], [-3.04, 8.47, 31.49], [-0.86, 9.71, 29.88], [-2.25, 8.55, 29.84], [1.26, 2.13, 29.6], [-3.48, 9.24, 28.65], [-0.56, 10.65, 28.36], [-3.71, 11.04, 28.23], [-2.03, 11.69, 27.97], [-0.32, 9.46, 27.07], [-1.81, 13.26, 27.12], [-4.64, 11.38, 26.73], [1.04, 6.45, 44.47], [-0.21, 5.36, 44.03], [0.02, 3.64, 43.99], [-1.66, 6.0, 43.21], [1.25, 7.39, 42.95], [1.11, 2.94, 42.75], [-0.18, 8.47, 42.46], [1.6, 6.28, 41.58], [2.8, 5.04, 41.24], [0.15, 3.15, 41.21], [2.34, 4.39, 39.6], [0.95, 3.22, 39.57], [-1.42, 6.42, 39.17], [-0.28, 3.88, 38.36], [2.64, 5.27, 38.04], [-0.47, 5.64, 37.91], [1.19, 6.32, 37.6], [-2.91, 13.72, 36.78], [1.22, 7.69, 36.38], [-1.44, 5.81, 36.36], [0.72, 7.05, 34.74], [-0.66, 5.89, 34.71], [-0.11, 4.26, 34.31], [-1.89, 6.54, 33.5], [1.03, 7.94, 33.19], [0.84, 3.48, 33.05], [2.49, 4.16, 32.74], [1.32, 6.75, 31.92], [2.53, 5.53, 31.53], [-0.13, 3.7, 31.51], [2.03, 4.94, 29.87], [0.65, 3.76, 29.86], [-1.72, 6.92, 29.41], [-0.54, 4.41, 28.6], [2.34, 5.86, 28.33], [-0.74, 6.19, 28.08], [0.91, 6.88, 27.81], [2.6, 4.6, 27.08], [1.08, 8.42, 26.81], [-1.69, 6.49, 26.56]], "largest_force_eV_per_A": 0.07}, "run_times": ["structure search with the learned potential PET-MAD and D3 (232 atoms): 1,157 s on 16 vCPUs (AMD EPYC).", "r²SCAN+rVV10 potentials and edges of a bulk crystal in our DFT code, 2 runs (6 to 10 atoms): 5 to 6 s each on 16 vCPUs (AMD EPYC).", "HSE06 band edges of a bulk crystal in our DFT code, 2 runs (6 to 10 atoms): 11 to 33 s each on 16 vCPUs (AMD EPYC).", "r²SCAN+rVV10 relaxation of a slab in our DFT code, 3 runs (72 to 232 atoms): 127 to 661 s each on 16 vCPUs (Intel Xeon).", "r²SCAN+rVV10 single point of a slab in our DFT code, 3 runs (72 to 232 atoms): 34 to 397 s each on 16 vCPUs (AMD EPYC, Intel Xeon)."]}